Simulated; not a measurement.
{"formula": "Na3YI6", "space_group": "C2", "property": "orbital make-up of the electronic states", "method": {"name": "r²SCAN+rVV10, with Löwdin's projections of the states", "program": "our DFT code", "known_error": "In our tests on 61 crystals, our DFT code and VASP agreed within 0.05 eV on a centre and 1 point on a share nine times in ten, but another choice of orbitals often changes a share by 10 to 60% of itself, and typically moves a centre by 0.1 eV, or by 0.3 for an early metal's d and 0.7 for a metal's p."}, "notes": ["Our DFT code projects the states on free atoms' orbitals, made orthogonal by Löwdin's method, and our own script averages over energy, so counts and shares are approximate.", "A shell's centre is the mean energy of the middle 80% of its filled states, over all its element's atoms, and its marks are the means around their 10% and 90% points. Its count includes its share of the bonds, so a formally empty shell has one too.", "Energies are from the valence-band top, and states are counted down to −17 eV. A shell may have gaps between its marks, so its centre is a mean and needn't be a level. Weight in a distant band can pull a mark far out, and the centre too.", "The shares of the highest filled and the lowest empty state are means over any states that are degenerate with them. Those within 0.3 eV can differ, since a flatter band nearby can outweigh that state.", "The rest of the states lies in shells that aren't named, such as most elements' outer s, or in no orbital, as between the atoms. Most metals' empty p shells aren't projected on, so their neighbours' counts and shares take in part of that weight.", "The d shell of Y is wide enough to take in part of the neighbours' states, so its weight in the filled states can be too high.", "These states are calculated without spin–orbit coupling, which would split I 5p.", "The remaining notes are on the crystal's structure and ground state.", "The gap of a halide in r²SCAN+rVV10 is typically 25 to 35% too narrow, by our tests.", "With spin–orbit coupling a gap in r²SCAN+rVV10 is usually too narrow, so it needn't be nearer the real one than the gap without."], "values": {"filled_shells": {"Y 4d": {"electrons_per_atom": 1.7, "centre_eV": null, "lower_mark_eV": null, "upper_mark_eV": -0.9}, "I 5p": {"electrons_per_atom": 5.5, "centre_eV": -1.14, "lower_mark_eV": -2.2, "upper_mark_eV": -0.3}}, "shares_within_0.3_eV_of_the_valence_band_top_percent": {"I 5p": 99, "Y 4d": 1, "the rest": 1}, "shares_within_0.3_eV_of_the_conduction_band_bottom_percent": {"Y 4d": 83, "I 5p": 9, "the rest": 9}, "shares_of_the_highest_filled_state_percent": {"I 5p": 99, "the rest": 1}, "shares_of_the_lowest_empty_state_percent": {"Y 4d": 81, "I 5p": 7, "the rest": 12}}, "structure": {"cell": {"a": 7.752, "b": 13.359, "c": 7.692, "beta": 110.04}, "sites": [["Na", "2a", 0, 0, 0], ["Na", "2a", 0, 0.3352, 0], ["Na", "2b", 0, 0.8382, 0.5], ["Y", "2a", 0, 0.6671, 0], ["I", "4c", 0.2374, 0.6675, 0.7575], ["I", "4c", 0.2435, 0.8267, 0.2472], ["I", "4c", 0.2434, 0.508, 0.2468]], "relaxed_in": "r²SCAN+rVV10", "starting_structure": "a guess, made by putting other elements into another crystal's structure, and relaxing or resizing it with learned potentials"}, "ground_state": {"method": "r²SCAN+rVV10", "program": "our DFT code", "energy_above_hull_meV_per_atom": 9, "magnetic_order": "none"}, "notes_on_the_results": {"notes": ["Part of Y 4d lies far down, among the s bands, which pull its lower mark down to −9.6 eV, and can pull its centre too, which comes out at −2.22 eV, so neither is given as a value."]}, "run_times": {"this_property": ["Our DFT code, r²SCAN+rVV10 single point with density of states (10 atoms, 4×4×4 k-mesh, 648-point k-mesh for the density of states): 1.8 min on 16 vCPUs (Intel Xeon)."]}}